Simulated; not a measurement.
{"material": "I4/mcm W₅Si₃(110) on P6₃mc CdSe(11-20)", "family": "metals on semiconductors and insulators", "design": {"substrate": "CdSe", "film": "W5Si3", "fit": 1}, "method": "One abrupt interface between two stoichiometric slabs in vacuum, at 0 K, with the film strained to the substrate. Indices are on the axes of each space group's standard setting. Each crystal was relaxed beforehand in r²SCAN+rVV10 in VASP. The learned potential PET-MAD ranked its faces and endings, and with D3 chose the arrangement, and but for magnetic metals and some other magnets set the film's thinning and inner displacements and each slab's far face, which DFT holds as they are. r²SCAN+rVV10 in our DFT code (PAW, 480 eV, dipole correction) relaxed up to 6 Å on each side of the interface, and the same atoms of each slab alone, for up to three pairs of endings. The values are those of the pair with the highest work of separation less the cost of its two cuts, which is the potential's less what the bare slabs gain in DFT. Band edges are those of the unstrained bulk crystals in HSE06, plus any spin–orbit shift from r²SCAN in VASP, lined up by the atoms' potentials in each slab's middle, and followed to the interface along any field there.", "check_against_measurements": {"summary": "The barriers were compared with published measurements on 249 pairs, whatever face was measured and with a pair's two barriers related by its measured gap, and were 0.45 eV off for electrons and 0.53 for holes (root mean square), with the largest misses on wide gaps. Their differences between two substrates under one metal beat predicting none, though for electrons only narrowly without the gaps of over 5 eV, but those between two metals on one substrate didn't: they were 0.44 eV off against 0.38, though 70% of those measured at 0.2 eV or more had the right sign. The works were compared with those of 62 pairs, mostly from liquid drops on ceramics or glass and then raised by 28% (the median by which the solid metals' calculated surface energies exceed their liquids' measured surface tensions), and were 0.76 J/m² too high on average, most of all on nitrides, SiC and diamond, and their differences were worse than predicting none (1.04 against 0.54 J/m²). The dipole is unchecked. Where two metals' barriers were calculated to differ by 0.65 eV or more, the measured difference was typically a third of that, so a ranking of metals is the calculation's, and may not hold in real contacts. The 25 electron barriers that were calculated at 0.6 eV or less, with 1.5 eV or more for holes, were 0.5 eV too low on average. About a fifth of the library was added after this comparison: most of its magnets, ordered alloys and semimetals, every crystal of over 24 atoms, and those with Pr, Nd or a noble gas. Eleven electron barriers with those metals, seven of them Cr's, were then 0.77 eV off, or 0.43 without Cr on BN, which was 2.2 eV too low. Three more were stopped unfinished.", "properties": {"electron barrier": {"bar": "missed, with an error in a change of substrate of 0.63 eV, against a bar of 0.40 and 1.31 for predicting no change", "least_change_taken_as_resolved": "0.65 eV"}, "hole barrier": {"bar": "missed, with an error in a change of substrate of 0.80 eV, against a bar of 0.40 and 1.71 for predicting no change", "least_change_taken_as_resolved": "0.8 eV"}}, "failed": {"a barrier's change between two metals on one substrate": "an error of 0.44 eV, against a bar of 0.40 and 0.38 for predicting no change", "work of separation": "an error in a change of 1.04 J/m², against a bar of 0.45 and 0.54 for predicting no change"}}, "known_limit": "Against measurements of liquid metals on crystals with a gap, this method's works of separation did worse than predicting no change. They are those of ideal, clean faces, and can be many times the measured ones, above all on diamond, SiC and nitrides.", "warnings": ["Nothing tests how far the two crystals would react in time, or whether this interface could be grown. Other faces, endings or oxygen contents can give very different values."], "caution": "Some of these results are doubtful; see the notes after them.", "substrate": {"formula": "CdSe", "space_group": "P6_3mc", "lattice_lengths_A": [4.328, 4.328, 7.049], "face": "(11-20)", "cells_in_the_ending": 1, "outer_planes_before_relaxing": "Cd₂Se₂, Cd₂Se₂ at 2.2 Å", "on_the_relaxed_bare_face": "each element's outermost atom lies at a depth of 0.0 Å for Se and 0.7 Å for Cd", "hse06_gap_eV": 1.46, "r2scan_rvv10_gap_without_spin_orbit_coupling_eV": 1.08, "spin_orbit_coupling_included": true, "bare_ionisation_energy_eV": 6.15, "bare_electron_affinity_eV": 4.69}, "film": {"formula": "W5Si3", "space_group": "I4/mcm", "lattice_lengths_A": [9.595, 9.595, 4.925], "face": "(110)", "cells_in_the_ending": 1, "outer_planes_before_relaxing": "W₂Si, W₂ at 1.0 Å, W₂Si₂ at 2.4 Å", "on_the_relaxed_bare_face": "each element's outermost atom lies at a depth of 0.0 Å for Si and 0.3 Å for W", "note": "The lattice lengths are the unstrained crystal's, and the bare levels the strained film's.", "bare_work_function_eV": 4.62}, "fit": "3 cells of W₅Si₃(110) on 2 of CdSe(11-20), with [1-1-3] along [1-101], in 105.7 Å² and 184 atoms; the film is strained by +3.9% and +1.5% in the plane and −1.8% along its normal", "values": {"electron_barrier_eV": -0.2, "hole_barrier_eV": 1.66, "work_of_separation_J_per_m2": 1.76, "shortest_distance_across_A": 2.42, "interface_dipole_eV": 0.13}, "standard_errors": {"electron_barrier_eV": 0.2, "hole_barrier_eV": 0.2, "interface_dipole_eV": 0.2}, "definitions": {"electron_barrier_eV": "The substrate's conduction edge less the Fermi level.", "hole_barrier_eV": "The Fermi level less the substrate's valence edge.", "work_of_separation_J_per_m2": "The energy to part the interface into two relaxed slabs, with the film still strained.", "shortest_distance_across_A": "The shortest distance between an atom of the substrate and one of the film.", "interface_dipole_eV": "How far joining raises the film's levels against the substrate's, from where a common vacuum level puts them.", "standard_errors": "Rough allowances for tied endings, a field in a slab, charge in r²SCAN's bands or a semimetal's gap on the k-mesh. They aren't statistical, and leave out the method's own error."}, "search": ["the learned potential PET-MAD, with D3's dispersion, relaxed 30 placings of 3 pairs of endings, and has a work of separation of 1.75 J/m² for this one", "CdSe ends, before relaxing and in one cell of its face, in Cd₂Se₂, Cd₂Se₂ at 2.2 Å", "W₅Si₃ ends, before relaxing and in one cell of its face, in W₂Si, W₂ at 1.0 Å, W₂Si₂ at 2.4 Å"], "other_endings": ["in the same DFT with W₅Si₃ ending in Si, W₂Si at 1.0 Å, W₂ at 2.0 Å (the cut goes through a plane of Si₂, and leaves it partly filled, with Si), which ranks 0.60 J/m² behind: electron barrier −0.11 eV, hole barrier 1.56 eV, dipole +0.33 eV and work of separation 1.27 J/m², with a bare work function of 4.92 eV for W₅Si₃ and Si–Se nearest across (its joined cell's furthest atom, of Se, moved 1.54 Å; less sure, for charge in r²SCAN's own bands, a negative barrier, a rearranged joined cell and the start of a reaction or of mixing)", "in the same DFT with W₅Si₃ ending in Si₂, W₂Si at 1.0 Å, W₂ at 2.0 Å, which ranks 0.95 J/m² behind: electron barrier −0.03 eV, hole barrier 1.48 eV, dipole +0.22 eV and work of separation 0.83 J/m², with a bare work function of 4.89 eV for W₅Si₃ and Si–Se nearest across (its joined cell's furthest atom, of Cd, moved 1.50 Å; less sure, for charge in r²SCAN's own bands, a negative barrier, a rearranged joined cell and the start of a reaction or of mixing)"], "bonding": "shortest distance across 2.42 Å (Si–Se, the film's atom first); contacts within 1.17 times their covalent radii and 0.7 Å of both atoms' shortest: Si–Se 0.9 per nm² at 2.42 Å, W–Se 11.4 per nm² at 2.56–2.98 Å, W–Cd 11.4 per nm² at 2.72–3.27 Å, Si–Cd 0.9 per nm² at 2.83 Å", "structure": {"cell_A": [[7.049, 7.497, 0.0], [-7.049, 7.497, 0.0], [0.0, 0.0, 50.4]], "symbols": "Cd Cd Se Se Cd Cd Se Se Cd Cd Se Se Cd Cd Se Se Cd Cd Se Se Cd Cd Se Se Cd Cd Se Se Cd Cd Se Se Cd Cd Se Se Cd Cd Se Se Cd Cd Se Se Cd Cd Se Se Cd Cd Se Se Cd Cd Se Se Cd Cd Se Se Cd Cd Se Se Cd Cd Se Se Cd Cd Se Se Cd Cd Se Se Cd Cd Se Se Cd Cd Se Se Cd Cd Se Se Si Si W W Si W W W W Si Si W W Si W W Si Si W W Si W W W W Si Si W W Si W W Si Si W W Si W W W W Si Si W W Si W W Si Si W W Si W W W W Si Si W W Si W W Si Si W W Si W W W W Si Si W W Si W W Si Si W W Si W W W W Si Si W W Si W W", "substrate_atoms": 88, "positions_from_the_learned_potential_A": [[-0.38, 12.06, 7.79], [-3.91, 10.42, 7.79], [4.26, 5.13, 7.09], [0.74, 2.36, 7.09], [-0.02, 8.74, 9.33], [3.5, 6.25, 9.33], [-2.7, 8.77, 9.43], [0.82, 6.22, 9.43], [-0.03, 12.48, 11.61], [-3.56, 10.01, 11.61], [4.36, 5.01, 11.54], [0.84, 2.48, 11.54], [-0.0, 8.75, 13.73], [3.52, 6.25, 13.73], [-2.65, 8.75, 13.73], [0.87, 6.25, 13.73], [-0.0, 12.5, 15.89], [-3.53, 10.0, 15.89], [4.39, 5.0, 15.89], [0.87, 2.5, 15.89], [-0.0, 8.75, 18.06], [3.52, 6.25, 18.06], [-2.65, 8.75, 18.06], [0.87, 6.25, 18.06], [-0.0, 12.5, 20.22], [-3.53, 10.0, 20.22], [4.39, 5.0, 20.22], [0.87, 2.5, 20.22], [-0.0, 8.75, 22.39], [3.52, 6.25, 22.39], [-2.65, 8.75, 22.39], [0.87, 6.25, 22.39], [0.02, 12.5, 24.52], [-3.64, 9.96, 24.51], [4.42, 4.94, 24.53], [0.79, 2.49, 24.56], [-0.21, 8.5, 26.41], [3.23, 6.46, 26.24], [-2.74, 9.01, 26.81], [0.74, 6.08, 26.76], [-0.01, 12.92, 28.54], [-3.32, 8.45, 29.38], [-3.22, 11.49, 29.91], [0.24, 3.01, 28.79], [-0.38, 4.56, 7.79], [3.14, 10.42, 7.79], [-2.79, 5.13, 7.09], [0.74, 9.86, 7.09], [-0.02, 1.24, 9.33], [-3.55, 6.25, 9.33], [4.35, 8.77, 9.43], [0.82, 13.71, 9.43], [-0.03, 4.98, 11.61], [3.49, 10.01, 11.61], [-2.69, 5.01, 11.54], [0.84, 9.98, 11.54], [-0.0, 1.25, 13.73], [-3.53, 6.25, 13.73], [4.39, 8.75, 13.73], [0.87, 13.74, 13.73], [-0.0, 5.0, 15.89], [3.52, 10.0, 15.89], [-2.65, 5.0, 15.89], [0.87, 10.0, 15.89], [-0.0, 1.25, 18.06], [-3.53, 6.25, 18.06], [4.39, 8.75, 18.06], [0.87, 13.74, 18.06], [-0.0, 5.0, 20.22], [3.52, 10.0, 20.22], [-2.65, 5.0, 20.22], [0.87, 10.0, 20.22], [-0.0, 1.25, 22.39], [-3.53, 6.25, 22.39], [4.39, 8.75, 22.39], [0.87, 13.74, 22.39], [-0.05, 4.98, 24.49], [3.54, 10.0, 24.55], [-2.68, 5.0, 24.56], [0.88, 9.99, 24.58], [-0.04, 1.25, 26.75], [-3.21, 6.31, 26.83], [4.34, 8.72, 26.81], [-5.91, 6.39, 26.5], [-1.33, 5.69, 28.75], [3.94, 8.39, 29.41], [-3.4, 3.95, 29.94], [0.4, 8.71, 29.16], [-3.24, 3.91, 43.3], [3.82, 8.9, 43.31], [-5.36, 7.65, 42.25], [5.94, 7.65, 42.25], [0.29, 2.66, 42.25], [-2.11, 2.66, 41.32], [-4.37, 10.15, 41.33], [0.28, 13.91, 39.89], [0.29, 1.4, 39.89], [-4.38, 7.65, 39.96], [4.95, 7.65, 39.96], [-4.29, 10.15, 38.62], [-2.19, 2.66, 38.62], [0.29, 2.66, 37.69], [5.9, 7.65, 37.59], [-5.33, 7.66, 37.59], [3.81, 8.9, 36.61], [-3.24, 3.91, 36.61], [1.72, 2.66, 35.63], [-1.15, 2.67, 35.63], [-6.76, 7.7, 35.57], [4.9, 7.67, 34.62], [-4.3, 7.66, 34.6], [0.29, 1.42, 33.33], [0.28, 13.92, 33.39], [-4.37, 10.15, 33.25], [-2.11, 2.64, 33.27], [-4.37, 7.68, 31.92], [4.93, 7.68, 31.95], [-6.76, 7.56, 30.97], [-1.01, 2.58, 31.01], [1.6, 2.58, 30.98], [3.81, 6.41, 43.3], [-3.23, 11.4, 43.31], [1.69, 10.15, 42.25], [-1.11, 10.15, 42.25], [0.29, 12.66, 42.25], [-2.11, 12.65, 41.32], [-4.37, 5.15, 41.33], [0.28, 8.91, 39.89], [0.29, 11.4, 39.89], [2.67, 10.15, 39.96], [-2.1, 10.15, 39.96], [-4.29, 5.15, 38.62], [-2.19, 12.65, 38.62], [0.29, 12.65, 37.69], [-1.15, 10.15, 37.59], [1.72, 10.15, 37.59], [-3.24, 11.4, 36.61], [3.81, 6.41, 36.61], [1.72, 12.65, 35.64], [-1.15, 12.65, 35.64], [0.28, 10.09, 35.55], [-2.18, 10.14, 34.58], [2.75, 10.15, 34.6], [0.28, 11.43, 33.37], [0.28, 8.94, 33.24], [-4.36, 5.19, 33.29], [-2.11, 12.67, 33.29], [2.63, 10.07, 31.96], [-2.08, 10.09, 31.92], [0.26, 10.35, 30.88], [-1.05, 12.66, 31.05], [1.6, 12.65, 31.1], [-3.24, 8.9, 43.3], [-3.23, 6.41, 43.31], [1.69, 5.15, 42.25], [-1.11, 5.16, 42.25], [0.29, 7.66, 42.25], [-2.11, 7.65, 41.32], [2.68, 7.65, 41.33], [0.28, 3.91, 39.89], [0.29, 6.4, 39.89], [2.67, 5.15, 39.96], [-2.1, 5.15, 39.96], [2.76, 7.65, 38.62], [-2.19, 7.66, 38.62], [0.29, 7.66, 37.69], [-1.15, 5.16, 37.59], [1.72, 5.16, 37.59], [-3.24, 6.41, 36.61], [-3.24, 8.91, 36.61], [1.72, 7.66, 35.64], [-1.15, 7.66, 35.63], [0.29, 5.12, 35.56], [-2.18, 5.14, 34.59], [2.75, 5.13, 34.61], [0.29, 6.42, 33.38], [0.29, 3.91, 33.3], [2.71, 7.62, 33.34], [-2.12, 7.62, 33.28], [2.73, 5.21, 31.9], [-2.12, 5.17, 31.9], [0.34, 5.26, 31.01], [-1.05, 7.55, 31.04], [1.69, 7.6, 31.1]], "relaxed_positions_A": [[-0.38, 12.06, 7.79], [-3.91, 10.42, 7.79], [4.26, 5.13, 7.09], [0.74, 2.36, 7.09], [-0.02, 8.74, 9.33], [3.5, 6.25, 9.33], [-2.7, 8.77, 9.43], [0.82, 6.22, 9.43], [-0.03, 12.48, 11.61], [-3.56, 10.01, 11.61], [4.36, 5.01, 11.54], [0.84, 2.48, 11.54], [-0.0, 8.75, 13.73], [3.52, 6.25, 13.73], [-2.65, 8.75, 13.73], [0.87, 6.25, 13.73], [-0.0, 12.5, 15.89], [-3.53, 10.0, 15.89], [4.39, 5.0, 15.89], [0.87, 2.5, 15.89], [-0.0, 8.75, 18.06], [3.52, 6.25, 18.06], [-2.65, 8.75, 18.06], [0.87, 6.25, 18.06], [-0.0, 12.5, 20.22], [-3.53, 10.0, 20.22], [4.39, 5.0, 20.22], [0.87, 2.5, 20.22], [-0.0, 8.75, 22.39], [3.52, 6.25, 22.39], [-2.65, 8.75, 22.39], [0.87, 6.25, 22.39], [0.04, 12.49, 24.54], [-3.63, 9.97, 24.53], [4.44, 4.94, 24.51], [0.8, 2.49, 24.55], [-0.25, 8.45, 26.4], [3.27, 6.5, 26.21], [-2.76, 8.97, 26.79], [0.8, 6.08, 26.73], [0.01, 13.11, 28.61], [-3.27, 8.45, 29.41], [-3.21, 11.5, 29.89], [0.28, 3.01, 28.81], [-0.38, 4.56, 7.79], [3.14, 10.42, 7.79], [-2.79, 5.13, 7.09], [0.74, 9.86, 7.09], [-0.02, 1.24, 9.33], [-3.55, 6.25, 9.33], [4.35, 8.77, 9.43], [0.82, 13.71, 9.43], [-0.03, 4.98, 11.61], [3.49, 10.01, 11.61], [-2.69, 5.01, 11.54], [0.84, 9.98, 11.54], [-0.0, 1.25, 13.73], [-3.53, 6.25, 13.73], [4.39, 8.75, 13.73], [0.87, 13.74, 13.73], [-0.0, 5.0, 15.89], [3.52, 10.0, 15.89], [-2.65, 5.0, 15.89], [0.87, 10.0, 15.89], [-0.0, 1.25, 18.06], [-3.53, 6.25, 18.06], [4.39, 8.75, 18.06], [0.87, 13.74, 18.06], [-0.0, 5.0, 20.22], [3.52, 10.0, 20.22], [-2.65, 5.0, 20.22], [0.87, 10.0, 20.22], [-0.0, 1.25, 22.39], [-3.53, 6.25, 22.39], [4.39, 8.75, 22.39], [0.87, 13.74, 22.39], [-0.06, 4.98, 24.51], [3.54, 10.0, 24.57], [-2.69, 5.0, 24.53], [0.88, 9.97, 24.58], [-0.0, 1.3, 26.78], [-3.21, 6.23, 26.87], [4.36, 8.75, 26.82], [-5.92, 6.41, 26.48], [-1.35, 5.67, 28.77], [3.91, 8.42, 29.44], [-3.4, 3.98, 29.96], [0.37, 8.66, 29.19], [-3.23, 3.9, 43.32], [3.82, 8.9, 43.32], [-5.35, 7.64, 42.26], [5.95, 7.65, 42.26], [0.29, 2.65, 42.26], [-2.1, 2.65, 41.33], [-4.36, 10.14, 41.34], [0.29, 13.9, 39.91], [0.29, 1.39, 39.91], [-4.37, 7.64, 39.97], [4.96, 7.64, 39.97], [-4.28, 10.14, 38.63], [-2.18, 2.65, 38.63], [0.3, 2.65, 37.71], [5.91, 7.65, 37.61], [-5.32, 7.65, 37.6], [3.82, 8.9, 36.62], [-3.23, 3.9, 36.62], [1.73, 2.65, 35.63], [-1.13, 2.67, 35.63], [-6.75, 7.66, 35.58], [4.92, 7.64, 34.61], [-4.31, 7.64, 34.6], [0.3, 1.4, 33.33], [0.3, 13.91, 33.36], [-4.37, 10.16, 33.27], [-2.09, 2.62, 33.28], [-4.31, 7.66, 31.93], [4.91, 7.65, 31.95], [-6.76, 7.59, 31.01], [-0.99, 2.58, 31.02], [1.66, 2.56, 30.99], [3.82, 6.4, 43.32], [-3.22, 11.4, 43.32], [1.7, 10.14, 42.26], [-1.1, 10.15, 42.26], [0.29, 12.65, 42.26], [-2.1, 12.64, 41.33], [-4.36, 5.15, 41.34], [0.29, 8.9, 39.91], [0.29, 11.39, 39.91], [2.68, 10.14, 39.97], [-2.09, 10.14, 39.97], [-4.28, 5.15, 38.63], [-2.18, 12.65, 38.63], [0.3, 12.65, 37.71], [-1.14, 10.15, 37.61], [1.73, 10.15, 37.6], [-3.23, 11.4, 36.62], [3.82, 6.4, 36.62], [1.72, 12.63, 35.64], [-1.14, 12.63, 35.67], [0.29, 10.09, 35.55], [-2.18, 10.12, 34.59], [2.76, 10.12, 34.6], [0.32, 11.41, 33.36], [0.29, 8.91, 33.23], [-4.34, 5.2, 33.3], [-2.08, 12.65, 33.31], [2.66, 10.06, 31.94], [-2.1, 10.11, 31.91], [0.26, 10.33, 30.93], [-1.08, 12.66, 31.06], [1.55, 12.63, 31.13], [-3.23, 8.9, 43.32], [-3.22, 6.4, 43.32], [1.7, 5.14, 42.26], [-1.1, 5.15, 42.26], [0.29, 7.65, 42.26], [-2.1, 7.65, 41.33], [2.68, 7.65, 41.34], [0.29, 3.9, 39.91], [0.29, 6.39, 39.91], [2.68, 5.15, 39.97], [-2.09, 5.14, 39.97], [2.77, 7.65, 38.63], [-2.18, 7.65, 38.63], [0.3, 7.65, 37.71], [-1.14, 5.15, 37.61], [1.73, 5.15, 37.6], [-3.23, 6.4, 36.62], [-3.23, 8.9, 36.62], [1.71, 7.65, 35.64], [-1.13, 7.65, 35.62], [0.3, 5.09, 35.54], [-2.17, 5.14, 34.61], [2.78, 5.14, 34.61], [0.29, 6.41, 33.35], [0.29, 3.9, 33.25], [2.71, 7.6, 33.34], [-2.1, 7.65, 33.29], [2.73, 5.17, 31.9], [-2.1, 5.14, 31.91], [0.37, 5.3, 31.0], [-1.07, 7.54, 31.06], [1.71, 7.62, 31.11]], "largest_force_eV_per_A": 0.079}, "notes_on_the_results": {"warnings": ["The Fermi level has reached r²SCAN's own conduction band, whose carriers hold it back, so the barriers are less sure. The edges are read just behind the relaxed atoms.", "A negative barrier's size isn't reliable, since the edges were corrected after the charge had settled, and the k-mesh misses the band's extremum. It means that there is little or no barrier, and that the other is about the gap.", "The joined cell has rearranged, moving an atom of Cd in CdSe by 1.7 Å, and another search could end elsewhere.", "The crystals have begun to react or mix, and the values include that. These atoms have lost at least half of their shortest bonds to their own crystal, and are bonded to the other: 1 Cd of CdSe (from Se to W), 1 Se of CdSe (from Cd to W) and 1 Se of CdSe (from Cd to Si)."]}, "run_times": ["structure search with the learned potential PET-MAD and D3 (184 atoms): 313 s on 16 vCPUs (Intel Xeon).", "r²SCAN+rVV10 potentials and edges of a bulk crystal in our DFT code (4 atoms): 6 s on 16 vCPUs (AMD EPYC).", "HSE06 band edges of a bulk crystal in our DFT code (4 atoms): 26 s on 16 vCPUs (Intel Xeon).", "r²SCAN+rVV10 relaxation of a slab in our DFT code, 7 runs (88 to 184 atoms): 86 to 1,202 s each on 16 vCPUs (AMD EPYC, Intel Xeon).", "r²SCAN+rVV10 single point of a slab in our DFT code, 3 runs (184 atoms): 449 to 724 s each on 60 vCPUs (AMD EPYC, Intel Xeon).", "r²SCAN+rVV10 single point of a slab in our DFT code, 4 runs (88 to 96 atoms): 92 to 267 s each on 16 vCPUs (AMD EPYC, Intel Xeon)."]}